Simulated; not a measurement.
{"material": "P-6m2 MoP(10-11) on I-42d ZnGeP₂(110)", "family": "metals on semiconductors and insulators", "design": {"substrate": "ZnGeP2", "film": "MoP", "fit": 1}, "method": "One abrupt interface between two stoichiometric slabs in vacuum, at 0 K, with the film strained to the substrate. Indices are on the axes of each space group's standard setting. Each crystal was relaxed beforehand in r²SCAN+rVV10 in VASP. The learned potential PET-MAD ranked its faces and endings, and with D3 chose the arrangement, and but for magnetic metals and some other magnets set the film's thinning and inner displacements and each slab's far face, which DFT holds as they are. r²SCAN+rVV10 in our DFT code (PAW, 480 eV, dipole correction) relaxed up to 6 Å on each side of the interface, and the same atoms of each slab alone, for up to three pairs of endings. The values are those of the pair with the highest work of separation less the cost of its two cuts, which is the potential's less what the bare slabs gain in DFT. Band edges are those of the unstrained bulk crystals in HSE06, plus any spin–orbit shift from r²SCAN in VASP, lined up by the atoms' potentials in each slab's middle, and followed to the interface along any field there.", "check_against_measurements": {"summary": "The barriers were compared with published measurements on 249 pairs, whatever face was measured and with a pair's two barriers related by its measured gap, and were 0.45 eV off for electrons and 0.53 for holes (root mean square), with the largest misses on wide gaps. Their differences between two substrates under one metal beat predicting none, though for electrons only narrowly without the gaps of over 5 eV, but those between two metals on one substrate didn't: they were 0.44 eV off against 0.38, though 70% of those measured at 0.2 eV or more had the right sign. The works were compared with those of 62 pairs, mostly from liquid drops on ceramics or glass and then raised by 28% (the median by which the solid metals' calculated surface energies exceed their liquids' measured surface tensions), and were 0.76 J/m² too high on average, most of all on nitrides, SiC and diamond, and their differences were worse than predicting none (1.04 against 0.54 J/m²). The dipole is unchecked. Where two metals' barriers were calculated to differ by 0.65 eV or more, the measured difference was typically a third of that, so a ranking of metals is the calculation's, and may not hold in real contacts. The 25 electron barriers that were calculated at 0.6 eV or less, with 1.5 eV or more for holes, were 0.5 eV too low on average. About a fifth of the library was added after this comparison: most of its magnets, ordered alloys and semimetals, every crystal of over 24 atoms, and those with Pr, Nd or a noble gas. Eleven electron barriers with those metals, seven of them Cr's, were then 0.77 eV off, or 0.43 without Cr on BN, which was 2.2 eV too low. Three more were stopped unfinished.", "properties": {"electron barrier": {"bar": "missed, with an error in a change of substrate of 0.63 eV, against a bar of 0.40 and 1.31 for predicting no change", "least_change_taken_as_resolved": "0.65 eV"}, "hole barrier": {"bar": "missed, with an error in a change of substrate of 0.80 eV, against a bar of 0.40 and 1.71 for predicting no change", "least_change_taken_as_resolved": "0.8 eV"}}, "failed": {"a barrier's change between two metals on one substrate": "an error of 0.44 eV, against a bar of 0.40 and 0.38 for predicting no change", "work of separation": "an error in a change of 1.04 J/m², against a bar of 0.45 and 0.54 for predicting no change"}}, "known_limit": "Against measurements of liquid metals on crystals with a gap, this method's works of separation did worse than predicting no change. They are those of ideal, clean faces, and can be many times the measured ones, above all on diamond, SiC and nitrides. Our DFT code often warns that a k-mesh, which is shifted off Γ, lacks the crystal's symmetry. For 107 bulk crystals with that warning, the HSE06 gaps were within 0.1 eV of VASP's. Its effect on the slabs is untested.", "warnings": ["Nothing tests how far the two crystals would react in time, or whether this interface could be grown. Other faces, endings or oxygen contents can give very different values."], "caution": "Some of these results are doubtful; see the notes after them.", "substrate": {"formula": "ZnGeP2", "space_group": "I-42d", "lattice_lengths_A": [5.432, 5.432, 10.681], "face": "(110)", "cells_in_the_ending": 1, "outer_planes_before_relaxing": "ZnGeP₂, ZnGeP₂ at 1.9 Å", "on_the_relaxed_bare_face": "each element's outermost atom lies at a depth of 0.0 Å for P, 0.7 Å for Zn and 0.8 Å for Ge", "hse06_gap_eV": 1.87, "r2scan_rvv10_gap_without_spin_orbit_coupling_eV": 1.39, "spin_orbit_coupling_included": true, "bare_ionisation_energy_eV": 5.69, "bare_electron_affinity_eV": 3.83}, "film": {"formula": "MoP", "space_group": "P-6m2", "lattice_lengths_A": [3.229, 3.229, 3.18], "face": "(10-11)", "cells_in_the_ending": 1, "outer_planes_before_relaxing": "Mo, P at 0.4 Å, Mo at 2.1 Å, P at 2.5 Å", "on_the_relaxed_bare_face": "each element's outermost atom lies at a depth of 0.0 Å for Mo and 0.1 Å for P", "note": "The lattice lengths are the unstrained crystal's, and the bare levels the strained film's.", "bare_work_function_eV": 4.22}, "fit": "6 cells of MoP(10-11) on 2 of ZnGeP₂(110), with [1-10-1] along [1-11], in 82.1 Å² and 168 atoms; the film is strained by +3.4% and −3.3% in the plane and +0.2% along its normal", "values": {"electron_barrier_eV": 0.89, "hole_barrier_eV": 0.98, "work_of_separation_J_per_m2": 2.21, "shortest_distance_across_A": 2.38, "interface_dipole_eV": -0.5}, "standard_errors": {}, "definitions": {"electron_barrier_eV": "The substrate's conduction edge less the Fermi level.", "hole_barrier_eV": "The Fermi level less the substrate's valence edge.", "work_of_separation_J_per_m2": "The energy to part the interface into two relaxed slabs, with the film still strained.", "shortest_distance_across_A": "The shortest distance between an atom of the substrate and one of the film.", "interface_dipole_eV": "How far joining raises the film's levels against the substrate's, from where a common vacuum level puts them."}, "search": ["the learned potential PET-MAD, with D3's dispersion, relaxed 32 placings, and has a work of separation of 2.19 J/m² for this one", "ZnGeP₂ ends, before relaxing and in one cell of its face, in ZnGeP₂, ZnGeP₂ at 1.9 Å", "MoP ends, before relaxing and in one cell of its face, in Mo, P at 0.4 Å, Mo at 2.1 Å, P at 2.5 Å"], "other_endings": [], "bonding": "shortest distance across 2.38 Å (P–P, the film's atom first); contacts within 1.17 times their covalent radii and 0.7 Å of both atoms' shortest: P–P 2.4 per nm² at 2.38–2.39 Å, Mo–P 11.0 per nm² at 2.38–2.87 Å, P–Zn 2.4 per nm² at 2.47–2.57 Å, Mo–Ge 3.7 per nm² at 2.49–2.54 Å, Mo–Zn 6.1 per nm² at 2.64–3.10 Å", "structure": {"cell_A": [[6.579, 0.0, 0.0], [2.393, 12.474, 0.0], [0.0, 0.0, 48.0]], "symbols": "P Zn Ge P P Zn Ge P P Zn Ge P P Zn Ge P P Zn Ge P P Zn Ge P P Zn Ge P P Zn Ge P P Zn Ge P P Zn Ge P P Zn Ge P P Zn Ge P P Zn Ge P P Zn Ge P P Zn Ge P P Zn Ge P P Zn Ge P P Zn Ge P P Zn Ge P P Zn Ge P P Zn Ge P P Zn Ge P P Zn Ge P P Zn Ge P P Mo P Mo P Mo P Mo P Mo P Mo P Mo P Mo P Mo P Mo P Mo P Mo P Mo P Mo P Mo P Mo P Mo P Mo P Mo P Mo P Mo P Mo P Mo P Mo P Mo P Mo P Mo P Mo P Mo P Mo P Mo P Mo P Mo P Mo P Mo P Mo", "substrate_atoms": 96, "positions_from_the_learned_potential_A": [[3.18, 2.4, 6.9], [5.2, 3.27, 7.6], [3.02, 0.32, 7.62], [5.47, 5.59, 7.13], [2.27, 5.44, 9.12], [2.29, 3.08, 9.03], [6.55, 0.01, 9.12], [6.62, 2.34, 9.18], [5.54, 5.46, 11.06], [5.67, 12.47, 11.09], [5.53, 3.13, 11.08], [3.33, 2.36, 11.07], [6.63, 2.35, 12.98], [0.0, 0.0, 12.99], [2.24, 3.12, 12.99], [2.27, 5.44, 13.01], [3.32, 2.33, 14.9], [5.53, 3.12, 14.91], [3.29, 0.0, 14.91], [5.58, 5.47, 14.93], [2.29, 5.47, 16.82], [2.24, 3.12, 16.83], [0.0, 0.0, 16.83], [6.61, 2.33, 16.85], [5.56, 5.44, 18.74], [3.29, 0.0, 18.75], [5.53, 3.12, 18.75], [3.34, 2.35, 18.77], [6.63, 2.35, 20.66], [0.0, 0.0, 20.67], [2.24, 3.12, 20.67], [2.27, 5.44, 20.69], [3.32, 2.33, 22.58], [5.53, 3.12, 22.59], [3.29, 0.0, 22.59], [5.58, 5.47, 22.61], [2.3, 5.48, 24.48], [2.21, 3.15, 24.46], [2.41, 12.45, 24.53], [6.62, 2.31, 24.52], [5.56, 5.46, 26.36], [1.24, 6.18, 26.43], [5.48, 3.14, 26.36], [3.32, 2.27, 26.28], [6.28, 2.62, 28.5], [6.58, 0.23, 28.29], [3.2, 3.25, 28.33], [2.06, 5.21, 28.41], [7.67, 8.64, 6.9], [3.11, 9.51, 7.6], [7.51, 6.55, 7.62], [3.38, 11.82, 7.13], [6.75, 11.68, 9.12], [6.77, 9.32, 9.03], [4.45, 6.24, 9.12], [4.53, 8.58, 9.18], [3.45, 11.7, 11.06], [7.76, 6.23, 11.09], [3.44, 9.37, 11.08], [7.82, 8.59, 11.07], [4.53, 8.59, 12.98], [4.49, 6.24, 12.99], [6.73, 9.36, 12.99], [6.76, 11.68, 13.01], [7.8, 8.56, 14.9], [3.44, 9.36, 14.91], [1.2, 6.24, 14.91], [3.49, 11.71, 14.93], [6.78, 11.71, 16.82], [6.73, 9.36, 16.83], [4.49, 6.24, 16.83], [4.51, 8.56, 16.85], [3.47, 11.68, 18.74], [1.2, 6.24, 18.75], [3.44, 9.36, 18.75], [7.82, 8.59, 18.77], [4.53, 8.59, 20.66], [4.49, 6.24, 20.67], [6.73, 9.36, 20.67], [6.76, 11.68, 20.69], [7.8, 8.56, 22.58], [3.44, 9.36, 22.59], [1.2, 6.24, 22.59], [3.49, 11.71, 22.61], [6.8, 11.67, 24.48], [6.71, 9.34, 24.5], [4.48, 6.29, 24.5], [4.49, 8.61, 24.58], [3.44, 11.65, 26.48], [5.67, 12.42, 26.38], [3.35, 9.27, 26.53], [7.76, 8.54, 26.43], [4.09, 8.06, 28.48], [5.43, 6.08, 28.61], [7.0, 9.56, 28.36], [6.56, 11.95, 28.57], [1.22, 1.23, 41.1], [6.21, 3.01, 40.58], [1.33, 3.58, 38.97], [1.17, 1.19, 38.59], [2.86, 1.78, 36.87], [1.3, 3.57, 36.5], [0.4, 2.08, 34.79], [2.82, 1.78, 34.42], [7.13, 4.46, 32.64], [0.4, 2.08, 32.37], [2.11, 2.59, 30.58], [4.55, 2.35, 30.28], [7.6, 11.62, 41.1], [3.61, 0.93, 40.58], [5.31, 1.5, 38.97], [7.55, 11.59, 38.59], [2.66, 12.18, 36.87], [5.28, 1.49, 36.5], [6.78, 12.47, 34.78], [2.63, 12.18, 34.42], [4.54, 2.38, 32.71], [4.37, 0.01, 32.35], [6.16, 0.57, 30.69], [1.99, 0.25, 30.33], [2.42, 7.47, 41.1], [7.4, 9.24, 40.58], [2.52, 9.81, 38.97], [2.37, 7.43, 38.59], [4.05, 8.02, 36.87], [2.49, 9.8, 36.5], [8.17, 8.31, 34.75], [4.01, 8.01, 34.4], [8.29, 10.66, 32.7], [8.12, 8.31, 32.3], [3.19, 8.96, 30.39], [5.63, 8.58, 30.26], [5.01, 9.54, 41.1], [3.41, 11.32, 40.58], [5.11, 11.89, 38.97], [4.96, 9.51, 38.59], [6.65, 10.1, 36.87], [5.09, 11.88, 36.5], [4.18, 10.39, 34.77], [6.6, 10.1, 34.42], [1.95, 0.27, 32.69], [4.12, 10.38, 32.33], [5.83, 10.92, 30.61], [8.23, 10.73, 30.3], [6.4, 5.39, 41.1], [4.81, 7.17, 40.58], [6.51, 7.74, 38.97], [6.35, 5.35, 38.59], [1.46, 5.94, 36.87], [6.48, 7.72, 36.5], [5.58, 6.24, 34.75], [1.43, 5.94, 34.4], [5.7, 8.6, 32.69], [5.56, 6.23, 32.29], [7.23, 6.83, 30.38], [3.05, 6.56, 30.2], [3.81, 3.31, 41.1], [2.22, 5.09, 40.58], [3.92, 5.66, 38.97], [3.76, 3.27, 38.59], [5.45, 3.86, 36.87], [3.89, 5.65, 36.5], [2.99, 4.16, 34.76], [5.43, 3.87, 34.41], [3.11, 6.53, 32.65], [2.97, 4.14, 32.3], [4.66, 4.74, 30.52], [7.08, 4.38, 30.17]], "relaxed_positions_A": [[3.18, 2.4, 6.9], [5.2, 3.27, 7.6], [3.02, 0.32, 7.62], [5.47, 5.59, 7.13], [2.27, 5.44, 9.12], [2.29, 3.08, 9.03], [6.55, 0.01, 9.12], [6.62, 2.34, 9.18], [5.54, 5.46, 11.06], [5.67, 12.47, 11.09], [5.53, 3.13, 11.08], [3.33, 2.36, 11.07], [6.63, 2.35, 12.98], [0.0, 0.0, 12.99], [2.24, 3.12, 12.99], [2.27, 5.44, 13.01], [3.32, 2.33, 14.9], [5.53, 3.12, 14.91], [3.29, 0.0, 14.91], [5.58, 5.47, 14.93], [2.29, 5.47, 16.82], [2.24, 3.12, 16.83], [0.0, 0.0, 16.83], [6.61, 2.33, 16.85], [5.56, 5.44, 18.74], [3.29, 0.0, 18.75], [5.53, 3.12, 18.75], [3.34, 2.35, 18.77], [6.63, 2.35, 20.66], [0.0, 0.0, 20.67], [2.24, 3.12, 20.67], [2.27, 5.44, 20.69], [3.32, 2.33, 22.58], [5.53, 3.12, 22.59], [3.29, 0.0, 22.59], [5.58, 5.47, 22.61], [2.3, 5.48, 24.48], [2.19, 3.15, 24.44], [2.42, 12.44, 24.53], [6.6, 2.31, 24.53], [5.54, 5.45, 26.36], [1.22, 6.17, 26.41], [5.45, 3.14, 26.37], [3.28, 2.31, 26.29], [6.22, 2.64, 28.51], [7.01, 0.35, 28.29], [3.14, 3.32, 28.34], [1.98, 5.28, 28.44], [7.67, 8.64, 6.9], [3.11, 9.51, 7.6], [7.51, 6.55, 7.62], [3.38, 11.82, 7.13], [6.75, 11.68, 9.12], [6.77, 9.32, 9.03], [4.45, 6.24, 9.12], [4.53, 8.58, 9.18], [3.45, 11.7, 11.06], [7.76, 6.23, 11.09], [3.44, 9.37, 11.08], [7.82, 8.59, 11.07], [4.53, 8.59, 12.98], [4.49, 6.24, 12.99], [6.73, 9.36, 12.99], [6.76, 11.68, 13.01], [7.8, 8.56, 14.9], [3.44, 9.36, 14.91], [1.2, 6.24, 14.91], [3.49, 11.71, 14.93], [6.78, 11.71, 16.82], [6.73, 9.36, 16.83], [4.49, 6.24, 16.83], [4.51, 8.56, 16.85], [3.47, 11.68, 18.74], [1.2, 6.24, 18.75], [3.44, 9.36, 18.75], [7.82, 8.59, 18.77], [4.53, 8.59, 20.66], [4.49, 6.24, 20.67], [6.73, 9.36, 20.67], [6.76, 11.68, 20.69], [7.8, 8.56, 22.58], [3.44, 9.36, 22.59], [1.2, 6.24, 22.59], [3.49, 11.71, 22.61], [6.79, 11.7, 24.55], [6.7, 9.37, 24.49], [4.48, 6.29, 24.49], [4.5, 8.6, 24.55], [3.51, 11.63, 26.44], [5.77, 12.46, 26.57], [3.37, 9.25, 26.49], [7.76, 8.54, 26.42], [4.11, 8.06, 28.48], [5.42, 6.08, 28.62], [7.23, 9.35, 28.49], [6.37, 12.5, 28.93], [1.24, 1.2, 41.15], [6.22, 2.98, 40.63], [1.34, 3.55, 39.01], [1.19, 1.17, 38.63], [2.88, 1.76, 36.91], [1.32, 3.54, 36.55], [0.4, 2.07, 34.84], [2.82, 1.78, 34.47], [7.1, 4.45, 32.69], [0.36, 2.07, 32.41], [1.98, 2.62, 30.64], [4.45, 2.26, 30.24], [7.62, 11.6, 41.15], [3.63, 0.9, 40.63], [5.33, 1.47, 39.01], [7.57, 11.56, 38.63], [2.68, 12.15, 36.91], [5.3, 1.46, 36.55], [6.78, 12.46, 34.83], [2.62, 12.17, 34.48], [4.51, 2.37, 32.74], [4.36, 0.01, 32.39], [6.12, 0.6, 30.68], [1.94, 0.25, 30.45], [2.43, 7.44, 41.15], [7.42, 9.22, 40.63], [2.54, 9.79, 39.01], [2.38, 7.4, 38.63], [4.07, 7.99, 36.91], [2.51, 9.78, 36.55], [8.18, 8.3, 34.8], [4.02, 7.99, 34.44], [8.29, 10.68, 32.75], [8.13, 8.33, 32.33], [3.18, 8.99, 30.47], [5.62, 8.6, 30.24], [5.02, 9.52, 41.15], [3.43, 11.3, 40.63], [5.13, 11.87, 39.01], [4.98, 9.48, 38.63], [6.66, 10.07, 36.91], [5.1, 11.86, 36.55], [4.19, 10.37, 34.82], [6.61, 10.08, 34.46], [1.93, 0.27, 32.81], [4.11, 10.37, 32.37], [5.83, 10.94, 30.66], [8.22, 10.79, 30.3], [6.42, 5.36, 41.15], [4.83, 7.14, 40.63], [6.53, 7.71, 39.01], [6.37, 5.32, 38.63], [1.48, 5.91, 36.91], [6.5, 7.7, 36.55], [5.59, 6.22, 34.79], [1.43, 5.93, 34.43], [5.7, 8.6, 32.74], [5.54, 6.23, 32.31], [7.22, 6.84, 30.48], [3.06, 6.6, 30.2], [3.83, 3.28, 41.15], [2.24, 5.06, 40.63], [3.94, 5.63, 39.01], [3.78, 3.25, 38.63], [5.47, 3.84, 36.91], [3.91, 5.62, 36.55], [3.0, 4.15, 34.8], [5.41, 3.86, 34.45], [3.1, 6.53, 32.69], [2.95, 4.14, 32.32], [4.59, 4.76, 30.54], [6.98, 4.41, 30.19]], "largest_force_eV_per_A": 0.094}, "notes_on_the_results": {"warnings": ["The crystals have begun to react or mix, and the values include that. These atoms have lost at least half of their shortest bonds to their own crystal, and are bonded to the other: 1 Ge of ZnGeP₂ (from P to Mo) and 1 P of ZnGeP₂ (from Zn to P)."]}, "run_times": ["structure search with the learned potential PET-MAD and D3 (168 atoms): 361 s on 16 vCPUs (AMD EPYC).", "r²SCAN+rVV10 potentials and edges of a bulk crystal in our DFT code (8 atoms): 5 s on 16 vCPUs (AMD EPYC).", "HSE06 band edges of a bulk crystal in our DFT code (8 atoms): 21 s on 16 vCPUs (AMD EPYC).", "r²SCAN+rVV10 relaxation of a slab in our DFT code, 3 runs (72 to 168 atoms): 102 to 1,316 s each on 16 vCPUs (AMD EPYC).", "r²SCAN+rVV10 single point of a slab in our DFT code (168 atoms): 223 s on 60 vCPUs (AMD EPYC).", "r²SCAN+rVV10 single point of a slab in our DFT code, 2 runs (72 to 96 atoms): 60 to 135 s each on 16 vCPUs (AMD EPYC)."]}